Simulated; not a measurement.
{"material": "R-3c LaCuO₃(01-12) on P4/nmm WO₃(001)", "family": "metals on semiconductors and insulators", "design": {"substrate": "WO3", "film": "LaCuO3", "fit": 1}, "method": "One abrupt interface between two stoichiometric slabs in vacuum, at 0 K, with the film strained to the substrate. Indices are on the axes of each space group's standard setting. Each crystal was relaxed beforehand in r²SCAN+rVV10 in VASP. The learned potential PET-MAD ranked its faces and endings, and with D3 chose the arrangement, and but for magnetic metals and some other magnets set the film's thinning and inner displacements and each slab's far face, which DFT holds as they are. r²SCAN+rVV10 in our DFT code (PAW, 480 eV, dipole correction) relaxed up to 6 Å on each side of the interface, and the same atoms of each slab alone, for up to three pairs of endings. The values are those of the pair with the highest work of separation less the cost of its two cuts, which is the potential's less what the bare slabs gain in DFT. Band edges are those of the unstrained bulk crystals in HSE06, plus any spin–orbit shift from r²SCAN in VASP, lined up by the atoms' potentials in each slab's middle, and followed to the interface along any field there.", "check_against_measurements": {"summary": "The barriers were compared with published measurements on 249 pairs, whatever face was measured and with a pair's two barriers related by its measured gap, and were 0.45 eV off for electrons and 0.53 for holes (root mean square), with the largest misses on wide gaps. Their differences between two substrates under one metal beat predicting none, though for electrons only narrowly without the gaps of over 5 eV, but those between two metals on one substrate didn't: they were 0.44 eV off against 0.38, though 70% of those measured at 0.2 eV or more had the right sign. The works were compared with those of 62 pairs, mostly from liquid drops on ceramics or glass and then raised by 28% (the median by which the solid metals' calculated surface energies exceed their liquids' measured surface tensions), and were 0.76 J/m² too high on average, most of all on nitrides, SiC and diamond, and their differences were worse than predicting none (1.04 against 0.54 J/m²). The dipole is unchecked. Where two metals' barriers were calculated to differ by 0.65 eV or more, the measured difference was typically a third of that, so a ranking of metals is the calculation's, and may not hold in real contacts. The 25 electron barriers that were calculated at 0.6 eV or less, with 1.5 eV or more for holes, were 0.5 eV too low on average. About a fifth of the library was added after this comparison: most of its magnets, ordered alloys and semimetals, every crystal of over 24 atoms, and those with Pr, Nd or a noble gas. Eleven electron barriers with those metals, seven of them Cr's, were then 0.77 eV off, or 0.43 without Cr on BN, which was 2.2 eV too low. Three more were stopped unfinished.", "properties": {"electron barrier": {"bar": "missed, with an error in a change of substrate of 0.63 eV, against a bar of 0.40 and 1.31 for predicting no change", "least_change_taken_as_resolved": "0.65 eV"}, "hole barrier": {"bar": "missed, with an error in a change of substrate of 0.80 eV, against a bar of 0.40 and 1.71 for predicting no change", "least_change_taken_as_resolved": "0.8 eV"}}, "failed": {"a barrier's change between two metals on one substrate": "an error of 0.44 eV, against a bar of 0.40 and 0.38 for predicting no change", "work of separation": "an error in a change of 1.04 J/m², against a bar of 0.45 and 0.54 for predicting no change"}}, "known_limit": "Against measurements of liquid metals on crystals with a gap, this method's works of separation did worse than predicting no change. They are those of ideal, clean faces, and can be many times the measured ones, above all on diamond, SiC and nitrides.", "warnings": ["Nothing tests how far the two crystals would react in time, or whether this interface could be grown. Other faces, endings or oxygen contents can give very different values."], "caution": "Some of these results are doubtful; see the notes after them.", "substrate": {"formula": "WO3", "space_group": "P4/nmm", "lattice_lengths_A": [5.302, 5.302, 3.92], "face": "(001)", "cells_in_the_ending": 1, "outer_planes_before_relaxing": "O, WO₄ at 2.0 Å, W at 2.3 Å (the cut goes through a plane of O₂, and leaves it partly filled, with O)", "on_the_relaxed_bare_face": "each element's outermost atom lies at a depth of 0.0 Å for O and 1.7 Å for W", "hse06_gap_eV": 1.66, "r2scan_rvv10_gap_without_spin_orbit_coupling_eV": 0.94, "spin_orbit_coupling_included": true, "bare_ionisation_energy_eV": 8.54, "bare_electron_affinity_eV": 6.88}, "film": {"formula": "LaCuO3", "space_group": "R-3c", "lattice_lengths_A": [5.47, 5.47, 13.144], "face": "(01-12)", "cells_in_the_ending": 1, "outer_planes_before_relaxing": "La₂O₂, Cu₂O₂ at 1.8 Å, O₂ at 2.1 Å", "on_the_relaxed_bare_face": "each element's outermost atom lies at a depth of 0.0 Å for O, 0.5 Å for La and 2.2 Å for Cu", "note": "The lattice lengths are the unstrained crystal's, and the bare levels the strained film's.", "bare_work_function_eV": 3.6}, "fit": "1 cell of LaCuO₃(01-12) on 1 of WO₃(001), with [2-1-10] along [100], in 28.1 Å² and 78 atoms; the film is strained by −1.8% and −3.1% in the plane and +2.6% along its normal", "values": {"electron_barrier_eV": -0.38, "hole_barrier_eV": 2.04, "work_of_separation_J_per_m2": 0.83, "shortest_distance_across_A": 2.58, "interface_dipole_eV": -2.91}, "standard_errors": {"electron_barrier_eV": 0.38, "hole_barrier_eV": 0.38, "interface_dipole_eV": 0.38}, "definitions": {"electron_barrier_eV": "The substrate's conduction edge less the Fermi level.", "hole_barrier_eV": "The Fermi level less the substrate's valence edge.", "work_of_separation_J_per_m2": "The energy to part the interface into two relaxed slabs, with the film still strained.", "shortest_distance_across_A": "The shortest distance between an atom of the substrate and one of the film.", "interface_dipole_eV": "How far joining raises the film's levels against the substrate's, from where a common vacuum level puts them.", "standard_errors": "Rough allowances for tied endings, a field in a slab, charge in r²SCAN's bands or a semimetal's gap on the k-mesh. They aren't statistical, and leave out the method's own error."}, "search": ["the learned potential PET-MAD, with D3's dispersion, relaxed 32 placings of 2 pairs of endings, and has a work of separation of 0.86 J/m² for this one", "WO₃ ends, before relaxing and in one cell of its face, in O, WO₄ at 2.0 Å, W at 2.3 Å (the cut goes through a plane of O₂, and leaves it partly filled, with O)", "LaCuO₃ ends, before relaxing and in one cell of its face, in La₂O₂, Cu₂O₂ at 1.8 Å, O₂ at 2.1 Å"], "other_endings": ["in the same DFT with LaCuO₃ ending in Cu₂O₂, O₂ at 0.4 Å, La₂O₂ at 2.1 Å, which ranks 0.50 J/m² behind: electron barrier −0.20 eV, hole barrier 1.87 eV, dipole −0.49 eV and work of separation 0.31 J/m², with a bare work function of 6.19 eV for LaCuO₃ and Cu–O nearest across (its joined cell's furthest atom, of O, moved 0.39 Å; less sure, for charge in r²SCAN's own bands and a negative barrier)"], "bonding": "shortest distance across 2.58 Å (La–O, the film's atom first); contacts within 1.17 times their covalent radii and 0.7 Å of both atoms' shortest: La–O 7.1 per nm² at 2.58–2.60 Å", "structure": {"cell_A": [[5.302, 0.0, 0.0], [0.0, 5.302, 0.0], [0.0, 0.0, 50.4]], "symbols": "O W O O O O W O O W O O O O W O O W O O O O W O O W O O O O W O O W O O O O W O O W O O O O W O O O Cu Cu O O La La O O O O Cu Cu O O La La O O O O Cu Cu O O La La O O", "substrate_atoms": 48, "positions_from_the_learned_potential_A": [[5.3, 2.65, 7.54], [0.01, 2.65, 9.23], [3.95, 1.3, 9.5], [1.35, 1.3, 9.5], [1.35, 4.01, 9.49], [3.94, 4.0, 9.49], [2.66, 0.0, 9.92], [5.3, 2.66, 11.55], [2.65, 5.3, 11.64], [0.0, 2.65, 13.3], [3.98, 1.33, 13.56], [1.33, 1.33, 13.56], [1.33, 3.98, 13.56], [3.98, 3.98, 13.56], [2.65, 0.0, 13.82], [0.0, 2.65, 15.47], [2.65, 0.0, 15.57], [0.0, 2.65, 17.22], [3.98, 1.33, 17.48], [1.33, 1.33, 17.48], [1.33, 3.98, 17.48], [3.98, 3.98, 17.48], [2.65, 0.0, 17.74], [0.0, 2.65, 19.39], [2.65, 0.0, 19.49], [0.0, 2.65, 21.15], [3.98, 1.33, 21.4], [1.33, 1.33, 21.4], [1.33, 3.98, 21.4], [3.98, 3.98, 21.4], [2.65, 0.0, 21.66], [0.0, 2.65, 23.31], [2.65, 0.0, 23.41], [0.0, 2.65, 25.07], [3.98, 1.33, 25.32], [1.33, 1.33, 25.32], [1.33, 3.98, 25.32], [3.98, 3.98, 25.32], [2.65, 0.0, 25.55], [0.04, 2.6, 27.22], [2.63, 0.03, 27.35], [5.3, 2.66, 28.93], [4.0, 1.37, 29.41], [1.3, 1.35, 29.38], [1.29, 3.94, 29.39], [4.0, 3.97, 29.2], [2.64, 0.01, 29.47], [2.73, 5.21, 31.22], [0.16, 5.28, 42.6], [0.21, 2.63, 42.6], [1.51, 1.28, 42.86], [4.17, 3.93, 42.86], [2.86, 2.59, 42.55], [2.82, 5.24, 42.55], [1.51, 3.93, 40.89], [4.16, 1.28, 40.89], [4.25, 3.91, 40.64], [1.43, 1.26, 40.64], [2.61, 2.81, 38.82], [3.07, 0.16, 38.83], [4.16, 3.91, 38.78], [1.52, 1.26, 38.78], [0.38, 5.04, 38.62], [5.3, 2.39, 38.61], [4.18, 1.22, 36.85], [1.51, 3.87, 36.87], [1.66, 1.18, 36.79], [4.02, 3.93, 36.8], [0.01, 0.04, 34.85], [0.34, 2.7, 35.05], [1.5, 1.21, 34.83], [4.16, 3.84, 34.83], [3.0, 2.36, 34.75], [2.68, 5.03, 34.62], [1.45, 3.78, 33.03], [4.16, 1.17, 33.01], [4.39, 3.64, 32.76], [1.25, 1.4, 32.82]], "relaxed_positions_A": [[5.3, 2.65, 7.54], [0.01, 2.65, 9.23], [3.95, 1.3, 9.5], [1.35, 1.3, 9.5], [1.35, 4.01, 9.49], [3.94, 4.0, 9.49], [2.66, 0.0, 9.92], [5.3, 2.66, 11.55], [2.65, 5.3, 11.64], [0.0, 2.65, 13.3], [3.98, 1.33, 13.56], [1.33, 1.33, 13.56], [1.33, 3.98, 13.56], [3.98, 3.98, 13.56], [2.65, 0.0, 13.82], [0.0, 2.65, 15.47], [2.65, 0.0, 15.57], [0.0, 2.65, 17.22], [3.98, 1.33, 17.48], [1.33, 1.33, 17.48], [1.33, 3.98, 17.48], [3.98, 3.98, 17.48], [2.65, 0.0, 17.74], [0.0, 2.65, 19.39], [2.65, 0.0, 19.49], [0.0, 2.65, 21.15], [3.98, 1.33, 21.4], [1.33, 1.33, 21.4], [1.33, 3.98, 21.4], [3.98, 3.98, 21.4], [2.65, 0.0, 21.66], [0.0, 2.65, 23.31], [2.65, 0.0, 23.41], [0.0, 2.65, 25.07], [3.98, 1.33, 25.32], [1.33, 1.33, 25.32], [1.33, 3.98, 25.32], [3.98, 3.98, 25.32], [2.65, 0.0, 25.6], [0.03, 2.61, 27.23], [2.65, 0.01, 27.37], [5.31, 2.64, 28.95], [4.03, 1.36, 29.5], [1.32, 1.32, 29.35], [1.29, 3.92, 29.49], [4.0, 3.96, 29.25], [2.67, -0.01, 29.55], [2.72, 5.23, 31.29], [0.12, 5.32, 42.65], [0.17, 2.67, 42.65], [1.47, 1.32, 42.91], [4.12, 3.97, 42.91], [2.81, 2.63, 42.6], [2.78, 5.28, 42.6], [1.47, 3.98, 40.94], [4.12, 1.33, 40.94], [4.21, 3.95, 40.69], [1.39, 1.31, 40.69], [2.57, 2.85, 38.87], [3.02, 0.2, 38.88], [4.11, 3.95, 38.83], [1.48, 1.3, 38.83], [0.34, 5.08, 38.67], [5.26, 2.44, 38.66], [4.14, 1.26, 36.9], [1.47, 3.92, 36.92], [1.61, 1.22, 36.86], [3.98, 3.98, 36.87], [-0.02, 0.06, 34.87], [0.27, 2.72, 35.1], [1.45, 1.26, 34.87], [4.11, 3.89, 34.87], [2.92, 2.43, 34.79], [2.65, 5.09, 34.66], [1.4, 3.84, 33.06], [4.1, 1.23, 33.04], [4.35, 3.67, 32.8], [1.2, 1.46, 32.84]], "largest_force_eV_per_A": 0.042}, "notes_on_the_results": {"warnings": ["Alone, the slab of WO₃ carries a field, by which its bare levels were moved 0.13 eV.", "WO₃'s bare levels, and so the dipole, are those of its partly filled plane, and may be far from a real surface's. So may the line-up, where the crystals hardly bond.", "The Fermi level has reached r²SCAN's own conduction band, whose carriers hold it back, so the barriers are less sure. The edges are read just behind the relaxed atoms.", "A negative barrier's size isn't reliable, since the edges were corrected after the charge had settled, and the k-mesh misses the band's extremum. It means that there is little or no barrier, and that the other is about the gap."]}, "run_times": ["structure search with the learned potential PET-MAD and D3 (78 atoms): 189 s on 16 vCPUs (AMD EPYC).", "r²SCAN+rVV10 potentials and edges of a bulk crystal in our DFT code (8 atoms): 8 s on 16 vCPUs (Intel Xeon).", "HSE06 band edges of a bulk crystal in our DFT code (8 atoms): 5 s on 16 vCPUs (AMD EPYC).", "r²SCAN+rVV10 relaxation of a slab in our DFT code, 5 runs (30 to 78 atoms): 38 to 475 s each on 16 vCPUs (AMD EPYC, Intel Xeon).", "r²SCAN+rVV10 single point of a slab in our DFT code, 5 runs (30 to 78 atoms): 21 to 168 s each on 16 vCPUs (AMD EPYC, Intel Xeon)."]}